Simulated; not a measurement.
{"material": "P6₃/mmc Tl(10-10) on I-42m Cu₂WS₄(001)", "family": "metals on semiconductors and insulators", "design": {"substrate": "Cu2WS4", "film": "Tl", "fit": 1}, "method": "One abrupt interface between two stoichiometric slabs in vacuum, at 0 K, with the film strained to the substrate. Indices are on the axes of each space group's standard setting. Each crystal was relaxed beforehand in r²SCAN+rVV10 in VASP. The learned potential PET-MAD ranked its faces and endings, and with D3 chose the arrangement, and but for magnetic metals and some other magnets set the film's thinning and inner displacements and each slab's far face, which DFT holds as they are. r²SCAN+rVV10 in our DFT code (PAW, 480 eV, dipole correction) relaxed up to 6 Å on each side of the interface, and the same atoms of each slab alone, for up to three pairs of endings. The values are those of the pair with the highest work of separation less the cost of its two cuts, which is the potential's less what the bare slabs gain in DFT. Band edges are those of the unstrained bulk crystals in HSE06, plus any spin–orbit shift from r²SCAN in VASP, lined up by the atoms' potentials in each slab's middle, and followed to the interface along any field there.", "check_against_measurements": {"summary": "The barriers were compared with published measurements on 249 pairs, whatever face was measured and with a pair's two barriers related by its measured gap, and were 0.45 eV off for electrons and 0.53 for holes (root mean square), with the largest misses on wide gaps. Their differences between two substrates under one metal beat predicting none, though for electrons only narrowly without the gaps of over 5 eV, but those between two metals on one substrate didn't: they were 0.44 eV off against 0.38, though 70% of those measured at 0.2 eV or more had the right sign. The works were compared with those of 62 pairs, mostly from liquid drops on ceramics or glass and then raised by 28% (the median by which the solid metals' calculated surface energies exceed their liquids' measured surface tensions), and were 0.76 J/m² too high on average, most of all on nitrides, SiC and diamond, and their differences were worse than predicting none (1.04 against 0.54 J/m²). The dipole is unchecked. Where two metals' barriers were calculated to differ by 0.65 eV or more, the measured difference was typically a third of that, so a ranking of metals is the calculation's, and may not hold in real contacts. The 25 electron barriers that were calculated at 0.6 eV or less, with 1.5 eV or more for holes, were 0.5 eV too low on average. About a fifth of the library was added after this comparison: most of its magnets, ordered alloys and semimetals, every crystal of over 24 atoms, and those with Pr, Nd or a noble gas. Eleven electron barriers with those metals, seven of them Cr's, were then 0.77 eV off, or 0.43 without Cr on BN, which was 2.2 eV too low. Three more were stopped unfinished.", "properties": {"electron barrier": {"bar": "missed, with an error in a change of substrate of 0.63 eV, against a bar of 0.40 and 1.31 for predicting no change", "least_change_taken_as_resolved": "0.65 eV"}, "hole barrier": {"bar": "missed, with an error in a change of substrate of 0.80 eV, against a bar of 0.40 and 1.71 for predicting no change", "least_change_taken_as_resolved": "0.8 eV"}}, "failed": {"a barrier's change between two metals on one substrate": "an error of 0.44 eV, against a bar of 0.40 and 0.38 for predicting no change", "work of separation": "an error in a change of 1.04 J/m², against a bar of 0.45 and 0.54 for predicting no change"}}, "known_limit": "Against measurements of liquid metals on crystals with a gap, this method's works of separation did worse than predicting no change. They are those of ideal, clean faces, and can be many times the measured ones, above all on diamond, SiC and nitrides. Our DFT code often warns that a k-mesh, which is shifted off Γ, lacks the crystal's symmetry. For 107 bulk crystals with that warning, the HSE06 gaps were within 0.1 eV of VASP's. Its effect on the slabs is untested.", "warnings": ["Nothing tests how far the two crystals would react in time, or whether this interface could be grown. Other faces, endings or oxygen contents can give very different values."], "substrate": {"formula": "Cu2WS4", "space_group": "I-42m", "lattice_lengths_A": [5.397, 5.397, 10.104], "face": "(001)", "cells_in_the_ending": 1, "outer_planes_before_relaxing": "S₂, Cu₂W at 1.3 Å, S₂ at 2.6 Å", "on_the_relaxed_bare_face": "each element's outermost atom lies at a depth of 0.0 Å for S, 1.3 Å for W and 1.3 Å for Cu", "hse06_gap_eV": 2.3, "r2scan_rvv10_gap_without_spin_orbit_coupling_eV": 1.61, "spin_orbit_coupling_included": true, "bare_ionisation_energy_eV": 6.32, "bare_electron_affinity_eV": 4.02}, "film": {"formula": "Tl", "space_group": "P6_3/mmc", "lattice_lengths_A": [3.499, 3.499, 5.533], "face": "(10-10)", "cells_in_the_ending": 1, "outer_planes_before_relaxing": "Tl, Tl at 1.0 Å", "note": "The lattice lengths are the unstrained crystal's, and the bare levels the strained film's.", "bare_work_function_eV": 3.55}, "fit": "3 cells of Tl(10-10) on 2 of Cu₂WS₄(001), with [0001] along [100], in 58.3 Å² and 80 atoms; the film is strained by +2.8% and −2.5% in the plane and −0.5% along its normal", "values": {"electron_barrier_eV": 0.3, "hole_barrier_eV": 2.01, "work_of_separation_J_per_m2": 0.39, "shortest_distance_across_A": 3.01, "interface_dipole_eV": -0.77}, "standard_errors": {}, "definitions": {"electron_barrier_eV": "The substrate's conduction edge less the Fermi level.", "hole_barrier_eV": "The Fermi level less the substrate's valence edge.", "work_of_separation_J_per_m2": "The energy to part the interface into two relaxed slabs, with the film still strained.", "shortest_distance_across_A": "The shortest distance between an atom of the substrate and one of the film.", "interface_dipole_eV": "How far joining raises the film's levels against the substrate's, from where a common vacuum level puts them."}, "search": ["the learned potential PET-MAD, with D3's dispersion, relaxed 32 placings, and has a work of separation of 0.57 J/m² for this one", "Cu₂WS₄ ends, before relaxing and in one cell of its face, in S₂, Cu₂W at 1.3 Å, S₂ at 2.6 Å", "Tl ends, before relaxing and in one cell of its face, in Tl, Tl at 1.0 Å"], "other_endings": [], "bonding": "shortest distance across 3.01 Å (Tl–S, the film's atom first); contacts within 1.17 times their covalent radii and 0.7 Å of both atoms' shortest: none", "structure": {"cell_A": [[5.397, 0.0, 0.0], [0.0, 10.795, 0.0], [0.0, 0.0, 44.8]], "symbols": "S S Cu Cu W S S S S Cu Cu W S S S S Cu Cu W S S S S Cu Cu W S S S S Cu Cu W S S S S Cu Cu W S S S S Cu Cu W S S S S Cu Cu W S S Tl Tl Tl Tl Tl Tl Tl Tl Tl Tl Tl Tl Tl Tl Tl Tl Tl Tl Tl Tl Tl Tl Tl Tl", "substrate_atoms": 56, "positions_from_the_learned_potential_A": [[3.99, 3.99, 7.29], [1.41, 1.41, 7.29], [0.0, 2.69, 8.59], [2.7, 0.0, 8.58], [2.7, 2.7, 8.57], [1.41, 3.98, 9.87], [3.98, 1.41, 9.87], [1.29, 1.29, 12.4], [4.11, 4.11, 12.4], [2.7, 0.0, 13.69], [0.0, 2.7, 13.69], [0.0, 0.0, 13.69], [4.11, 1.29, 14.98], [1.29, 4.11, 14.98], [3.99, 3.99, 17.46], [1.41, 1.41, 17.46], [0.0, 2.7, 18.74], [2.7, 0.0, 18.74], [2.7, 2.7, 18.74], [1.41, 3.99, 20.03], [3.99, 1.41, 20.03], [1.28, 1.27, 22.52], [4.12, 4.12, 22.52], [2.7, 10.79, 23.79], [0.02, 2.71, 23.78], [5.4, 0.01, 23.82], [4.07, 1.34, 25.08], [1.3, 4.1, 25.13], [3.99, 9.38, 7.29], [1.41, 6.81, 7.29], [0.0, 8.09, 8.59], [2.7, 5.4, 8.58], [2.7, 8.1, 8.57], [1.41, 9.38, 9.87], [3.98, 6.81, 9.87], [1.29, 6.69, 12.4], [4.11, 9.51, 12.4], [2.7, 5.4, 13.69], [0.0, 8.1, 13.69], [0.0, 5.4, 13.69], [4.11, 6.69, 14.98], [1.29, 9.51, 14.98], [3.99, 9.38, 17.46], [1.41, 6.81, 17.46], [0.0, 8.1, 18.74], [2.7, 5.4, 18.74], [2.7, 8.1, 18.74], [1.41, 9.38, 20.03], [3.99, 6.81, 20.03], [1.3, 6.69, 22.53], [4.12, 9.5, 22.55], [2.71, 5.38, 23.8], [0.03, 8.1, 23.81], [0.01, 5.4, 23.81], [4.09, 6.7, 25.11], [1.3, 9.51, 25.15], [2.03, 1.24, 37.51], [4.73, 10.23, 36.63], [2.03, 3.06, 34.5], [4.73, 1.25, 33.63], [2.04, 1.34, 31.5], [4.74, 10.29, 30.75], [1.99, 3.22, 28.48], [4.69, 1.4, 27.95], [2.03, 4.84, 37.51], [4.73, 3.03, 36.63], [2.03, 6.66, 34.5], [4.73, 4.85, 33.63], [2.03, 4.99, 31.47], [4.73, 3.15, 30.81], [1.92, 6.81, 28.47], [4.65, 4.97, 27.69], [2.03, 8.44, 37.51], [4.73, 6.63, 36.63], [2.03, 10.25, 34.5], [4.73, 8.45, 33.63], [2.03, 8.56, 31.48], [4.7, 6.75, 30.67], [1.99, 10.39, 28.39], [4.66, 8.6, 27.63]], "relaxed_positions_A": [[3.99, 3.99, 7.29], [1.41, 1.41, 7.29], [0.0, 2.69, 8.59], [2.7, 0.0, 8.58], [2.7, 2.7, 8.57], [1.41, 3.98, 9.87], [3.98, 1.41, 9.87], [1.29, 1.29, 12.4], [4.11, 4.11, 12.4], [2.7, 0.0, 13.69], [0.0, 2.7, 13.69], [0.0, 0.0, 13.69], [4.11, 1.29, 14.98], [1.29, 4.11, 14.98], [3.99, 3.99, 17.46], [1.41, 1.41, 17.46], [0.0, 2.7, 18.74], [2.7, 0.0, 18.74], [2.7, 2.7, 18.74], [1.41, 3.99, 20.03], [3.99, 1.41, 20.03], [1.3, 1.29, 22.49], [4.12, 4.1, 22.49], [2.69, 10.78, 23.78], [0.02, 2.71, 23.78], [5.39, 0.0, 23.76], [4.1, 1.3, 25.05], [1.28, 4.13, 25.1], [3.99, 9.38, 7.29], [1.41, 6.81, 7.29], [0.0, 8.09, 8.59], [2.7, 5.4, 8.58], [2.7, 8.1, 8.57], [1.41, 9.38, 9.87], [3.98, 6.81, 9.87], [1.29, 6.69, 12.4], [4.11, 9.51, 12.4], [2.7, 5.4, 13.69], [0.0, 8.1, 13.69], [0.0, 5.4, 13.69], [4.11, 6.69, 14.98], [1.29, 9.51, 14.98], [3.99, 9.38, 17.46], [1.41, 6.81, 17.46], [0.0, 8.1, 18.74], [2.7, 5.4, 18.74], [2.7, 8.1, 18.74], [1.41, 9.38, 20.03], [3.99, 6.81, 20.03], [1.32, 6.71, 22.49], [4.1, 9.48, 22.5], [2.71, 5.39, 23.78], [0.03, 8.1, 23.79], [0.02, 5.4, 23.75], [4.13, 6.68, 25.08], [1.27, 9.54, 25.13], [2.01, 1.19, 37.52], [4.71, 10.18, 36.64], [2.01, 3.01, 34.51], [4.71, 1.2, 33.63], [2.0, 1.36, 31.55], [4.7, 10.31, 30.76], [1.98, 3.22, 28.58], [4.71, 1.4, 28.0], [2.01, 4.79, 37.52], [4.71, 2.98, 36.64], [2.01, 6.61, 34.51], [4.71, 4.8, 33.63], [2.0, 4.99, 31.56], [4.7, 3.19, 30.78], [1.96, 6.8, 28.53], [4.67, 4.95, 27.83], [2.01, 8.39, 37.52], [4.71, 6.58, 36.64], [2.01, 10.2, 34.51], [4.71, 8.4, 33.63], [2.0, 8.56, 31.55], [4.68, 6.76, 30.67], [1.98, 10.39, 28.54], [4.68, 8.63, 27.77]], "largest_force_eV_per_A": 0.014}, "run_times": ["structure search with the learned potential PET-MAD and D3 (80 atoms): 125 s on 16 vCPUs (AMD EPYC).", "r²SCAN+rVV10 potentials and edges of a bulk crystal in our DFT code (7 atoms): 9 s on 16 vCPUs (AMD EPYC).", "HSE06 band edges of a bulk crystal in our DFT code (7 atoms): 12 s on 16 vCPUs (AMD EPYC).", "r²SCAN+rVV10 relaxation of a slab in our DFT code, 3 runs (24 to 80 atoms): 59 to 334 s each on 16 vCPUs (Intel Xeon).", "r²SCAN+rVV10 single point of a slab in our DFT code, 3 runs (24 to 80 atoms): 39 to 146 s each on 16 vCPUs (Intel Xeon)."]}